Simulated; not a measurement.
{"material": "Fm-3m K₂PtCl₆(110) on F-43m TiCoSb(110)", "family": "junctions of semiconductors and insulators", "design": {"substrate": "TiCoSb", "film": "K2PtCl6", "fit": 1}, "method": "One abrupt interface between two stoichiometric slabs in vacuum, at 0 K, with the film strained to the substrate. Indices are on the axes of each space group's standard setting. Each crystal was relaxed beforehand in r²SCAN+rVV10 in VASP. The learned potential PET-MAD ranked its faces and endings, and with D3 chose the arrangement, and but for magnetic metals and some other magnets set the film's thinning and inner displacements and each slab's far face, which DFT holds as they are. r²SCAN+rVV10 in our DFT code (PAW, 480 eV, dipole correction) relaxed up to 6 Å on each side of the interface, and the same atoms of each slab alone, for up to three pairs of endings. The values are those of the pair with the highest work of separation less the cost of its two cuts, which is the potential's less what the bare slabs gain in DFT. Band edges are those of the unstrained bulk crystals in HSE06, plus any spin–orbit shift from r²SCAN in VASP, lined up by the atoms' potentials in each slab's middle, and followed to the interface along any field there.", "check_against_measurements": {"summary": "The valence offsets were compared with published measurements on 103 pairs, whatever face was measured, and the conduction offsets on 40, many of them derived from measured gaps. They were 0.91 and 0.93 eV off (root mean square). Half of the valence offsets were within 0.38 eV, but 19 missed by over 1 eV, and the worst by 3.9 eV. Sorted afterwards, those with a face that is said to be made neutral by a partly filled plane, or with a warning of a field, did no better than predicting no change, and those with a gap of over 6 eV were about 1.2 eV off. The work and the dipole are unchecked. About a fifth of the library was added after this comparison: most of its magnets, ordered alloys and semimetals, every crystal of over 24 atoms, and those with Pr, Nd or a noble gas.", "properties": {"valence offset": {"bar": "missed, with a mean error in a change of 0.92 eV, against a bar of 0.35 and 1.76 for predicting no change", "least_change_taken_as_resolved": "0.95 eV"}, "conduction offset": {"bar": "missed, with a mean error in a change of 0.70 eV, against a bar of 0.35 and 1.42 for predicting no change", "least_change_taken_as_resolved": "0.95 eV"}}}, "known_limit": "Our DFT code often warns that a k-mesh, which is shifted off Γ, lacks the crystal's symmetry. For 107 bulk crystals with that warning, the HSE06 gaps were within 0.1 eV of VASP's. Its effect on the slabs is untested.", "warnings": ["Nothing tests how far the two crystals would react in time, or whether this interface could be grown. Other faces, endings or oxygen contents can give very different values."], "caution": "Some of these results are doubtful; see the notes after them.", "substrate": {"formula": "TiCoSb", "space_group": "F-43m", "lattice_lengths_A": [5.84, 5.84, 5.84], "face": "(110)", "cells_in_the_ending": 1, "outer_planes_before_relaxing": "TiCoSb, TiCoSb at 2.1 Å", "on_the_relaxed_bare_face": "each element's outermost atom lies at a depth of 0.0 Å for Sb, 0.4 Å for Ti and 0.4 Å for Co", "hse06_gap_eV": 1.4, "r2scan_rvv10_gap_without_spin_orbit_coupling_eV": 1.21, "spin_orbit_coupling_included": true, "bare_ionisation_energy_eV": 4.84, "bare_electron_affinity_eV": 3.44}, "film": {"formula": "K2PtCl6", "space_group": "Fm-3m", "lattice_lengths_A": [9.662, 9.662, 9.662], "face": "(110)", "cells_in_the_ending": 1, "outer_planes_before_relaxing": "Cl₂, K₂PtCl₂ at 1.6 Å (the cut goes through a plane of Cl₄, and leaves it partly filled, with Cl₂)", "on_the_relaxed_bare_face": "each element's outermost atom lies at a depth of 0.0 Å for Cl, 1.6 Å for Pt and 1.7 Å for K", "note": "The lattice lengths are the unstrained crystal's, and the bare levels the strained film's.", "hse06_gap_eV": 2.92, "r2scan_rvv10_gap_without_spin_orbit_coupling_eV": 1.95, "spin_orbit_coupling_included": true, "bare_ionisation_energy_eV": 7.95, "bare_electron_affinity_eV": 5.02}, "fit": "1 cell of K₂PtCl₆(110) on 3 of TiCoSb(110), with [1-10] along [1-1-2], in 72.3 Å² and 153 atoms; the film is strained by +4.7% and +4.7% in the plane and −2.4% along its normal", "values": {"valence_offset_eV": -2.16, "conduction_offset_eV": -0.64, "work_of_separation_J_per_m2": 1.81, "shortest_distance_across_A": 2.26, "interface_dipole_eV": 0.94, "alignment": "staggered (type II), with the lower conduction edge in K₂PtCl₆ and the higher valence edge in TiCoSb"}, "standard_errors": {}, "definitions": {"valence_offset_eV": "The film's valence edge less the substrate's.", "conduction_offset_eV": "The film's conduction edge less the substrate's.", "work_of_separation_J_per_m2": "The energy to part the interface into two relaxed slabs, with the film still strained.", "shortest_distance_across_A": "The shortest distance between an atom of the substrate and one of the film.", "interface_dipole_eV": "How far joining raises the film's levels against the substrate's, from where a common vacuum level puts them."}, "search": ["the learned potential PET-MAD, with D3's dispersion, relaxed 32 placings, and has a work of separation of 1.98 J/m² for this one", "TiCoSb ends, before relaxing and in one cell of its face, in TiCoSb, TiCoSb at 2.1 Å", "K₂PtCl₆ ends, before relaxing and in one cell of its face, in Cl₂, K₂PtCl₂ at 1.6 Å (the cut goes through a plane of Cl₄, and leaves it partly filled, with Cl₂)"], "other_endings": [], "bonding": "shortest distance across 2.26 Å (Cl–Co, the film's atom first); contacts within 1.17 times their covalent radii and 0.7 Å of both atoms' shortest: Cl–Co 4.1 per nm² at 2.26–2.34 Å, Pt–Ti 1.4 per nm² at 2.37 Å, Cl–Ti 9.7 per nm² at 2.39–2.58 Å, Pt–Sb 1.4 per nm² at 2.54 Å, Pt–Co 1.4 per nm² at 2.62 Å, K–Sb 1.4 per nm² at 3.63 Å", "structure": {"cell_A": [[4.129, 5.84, 0.0], [-8.258, 5.84, 0.0], [0.0, 0.0, 56.0]], "symbols": "Ti Co Sb Ti Co Sb Ti Co Sb Ti Co Sb Ti Co Sb Ti Co Sb Ti Co Sb Ti Co Sb Ti Co Sb Ti Co Sb Ti Co Sb Ti Co Sb Ti Co Sb Ti Co Sb Ti Co Sb Ti Co Sb Ti Co Sb Ti Co Sb Ti Co Sb Ti Co Sb Ti Co Sb Ti Co Sb Ti Co Sb Ti Co Sb Ti Co Sb Ti Co Sb Ti Co Sb Ti Co Sb Ti Co Sb Ti Co Sb Ti Co Sb Ti Co Sb Ti Co Sb Cl Cl K K Pt Cl Cl Cl Cl Cl Cl K K Pt Cl Cl Cl Cl Cl Cl K K Pt Cl Cl Cl Cl Cl Cl K K Pt Cl Cl Cl Cl Cl Cl K K Pt Cl Cl Cl Cl Cl Cl K K Pt Cl Cl Cl Cl", "substrate_atoms": 99, "positions_from_the_learned_potential_A": [[-4.13, 5.75, 7.12], [-2.07, 10.14, 7.16], [-4.13, 8.65, 6.81], [-2.06, 8.76, 8.97], [-4.13, 7.25, 9.04], [-2.07, 5.84, 9.08], [-4.13, 5.83, 11.11], [-2.07, 10.21, 11.13], [-4.13, 8.75, 11.07], [-2.06, 8.76, 13.15], [-4.13, 7.3, 13.15], [-2.06, 5.84, 13.15], [-4.13, 5.84, 15.22], [-6.19, 4.38, 15.22], [-4.13, 8.76, 15.22], [-2.06, 8.76, 17.28], [-4.13, 7.3, 17.28], [-2.06, 5.84, 17.28], [-4.13, 5.84, 19.34], [-6.19, 4.38, 19.34], [-4.13, 8.76, 19.34], [-2.06, 8.76, 21.41], [-4.13, 7.3, 21.41], [-2.06, 5.84, 21.41], [-4.13, 5.83, 23.45], [-2.07, 10.21, 23.44], [-4.14, 8.76, 23.45], [-2.14, 8.77, 25.53], [-4.13, 7.32, 25.45], [-2.13, 5.84, 25.55], [-4.06, 5.54, 28.86], [-2.16, 10.2, 27.47], [-4.17, 8.54, 27.67], [-4.13, 11.59, 7.12], [2.06, 4.3, 7.16], [-0.0, 2.81, 6.81], [-6.19, 8.76, 8.97], [-0.0, 1.41, 9.04], [-6.2, 5.84, 9.08], [-4.13, 11.67, 11.11], [2.06, 4.37, 11.13], [-0.0, 2.91, 11.07], [2.06, 2.92, 13.15], [0.0, 1.46, 13.15], [-6.19, 5.84, 13.15], [0.0, 0.0, 15.22], [2.06, 4.38, 15.22], [0.0, 2.92, 15.22], [2.06, 2.92, 17.28], [0.0, 1.46, 17.28], [-6.19, 5.84, 17.28], [0.0, 0.0, 19.34], [2.06, 4.38, 19.34], [-0.0, 2.92, 19.34], [2.06, 2.92, 21.41], [0.0, 1.46, 21.41], [-6.19, 5.84, 21.41], [-8.22, 5.83, 23.44], [2.05, 4.37, 23.41], [0.0, 2.91, 23.47], [-6.2, 8.74, 25.54], [-0.01, 1.43, 25.54], [-6.15, 5.85, 25.51], [-4.17, 11.6, 27.48], [2.07, 4.3, 27.38], [0.01, 2.82, 27.72], [-0.0, 5.75, 7.12], [-2.07, 4.3, 7.16], [-0.0, 8.65, 6.81], [-2.06, 2.92, 8.97], [-0.0, 7.25, 9.04], [2.06, 5.84, 9.08], [0.0, 5.83, 11.11], [-2.07, 4.37, 11.13], [-0.0, 8.75, 11.07], [-2.06, 2.92, 13.15], [0.0, 7.3, 13.15], [2.06, 5.84, 13.15], [-0.0, 5.84, 15.22], [-2.06, 4.38, 15.22], [-4.13, 2.92, 15.22], [-2.06, 2.92, 17.28], [0.0, 7.3, 17.28], [2.06, 5.84, 17.28], [-0.0, 5.84, 19.34], [-2.06, 4.38, 19.34], [-4.13, 2.92, 19.34], [-2.06, 2.92, 21.41], [0.0, 7.3, 21.41], [2.06, 5.84, 21.41], [-0.03, 5.83, 23.47], [-2.06, 4.38, 23.48], [0.0, 8.75, 23.49], [-1.99, 2.94, 25.57], [0.02, 7.25, 25.57], [2.1, 5.83, 25.41], [0.1, 5.73, 27.42], [-2.03, 4.42, 27.63], [-4.2, 3.04, 27.44], [-6.08, 8.81, 49.19], [-4.11, 11.58, 49.18], [-5.37, 6.0, 47.44], [-0.7, 2.69, 47.44], [-5.09, 10.19, 47.59], [1.26, 5.7, 47.56], [-3.19, 8.84, 47.57], [-4.14, 11.53, 45.93], [-6.06, 8.83, 45.94], [-3.97, 3.01, 45.98], [-2.08, 5.71, 45.97], [1.09, 5.81, 44.27], [-3.04, 8.72, 44.28], [-3.03, 4.35, 44.31], [-4.94, 5.69, 44.28], [-1.11, 3.01, 44.28], [-2.07, 5.72, 42.67], [-3.99, 2.97, 42.68], [-6.06, 8.82, 42.59], [-4.13, 11.57, 42.58], [-5.11, 5.81, 40.97], [-0.96, 2.88, 40.97], [-5.09, 10.19, 40.97], [1.25, 5.71, 40.96], [-3.19, 8.83, 40.97], [-4.13, 11.56, 39.34], [-6.06, 8.81, 39.35], [-3.99, 2.98, 39.26], [-2.07, 5.73, 39.25], [1.09, 5.81, 37.63], [-3.02, 8.72, 37.63], [-3.03, 4.35, 37.63], [-4.94, 5.71, 37.63], [-1.13, 2.99, 37.63], [-2.07, 5.72, 36.0], [-3.99, 2.97, 36.02], [-6.06, 8.82, 35.92], [-4.13, 11.57, 35.91], [-5.16, 5.89, 34.49], [-0.98, 2.75, 34.49], [3.1, 4.4, 34.3], [1.18, 5.73, 34.52], [-3.22, 8.91, 34.23], [3.93, 5.86, 32.63], [2.07, 3.05, 32.66], [-0.42, 8.46, 31.51], [-4.08, 6.23, 31.09], [0.56, 5.66, 31.64], [-3.33, 9.16, 31.16], [-3.13, 3.38, 29.71], [-6.55, 5.73, 29.23], [-1.28, 3.32, 31.27], [-1.58, 6.15, 29.07], [2.09, 5.88, 29.04]], "relaxed_positions_A": [[-4.13, 5.75, 7.12], [-2.07, 10.14, 7.16], [-4.13, 8.65, 6.81], [-2.06, 8.76, 8.97], [-4.13, 7.25, 9.04], [-2.07, 5.84, 9.08], [-4.13, 5.83, 11.11], [-2.07, 10.21, 11.13], [-4.13, 8.75, 11.07], [-2.06, 8.76, 13.15], [-4.13, 7.3, 13.15], [-2.06, 5.84, 13.15], [-4.13, 5.84, 15.22], [-6.19, 4.38, 15.22], [-4.13, 8.76, 15.22], [-2.06, 8.76, 17.28], [-4.13, 7.3, 17.28], [-2.06, 5.84, 17.28], [-4.13, 5.84, 19.34], [-6.19, 4.38, 19.34], [-4.13, 8.76, 19.34], [-2.06, 8.76, 21.41], [-4.13, 7.3, 21.41], [-2.06, 5.84, 21.41], [-4.13, 5.83, 23.48], [-2.07, 10.21, 23.47], [-4.14, 8.76, 23.46], [-2.13, 8.78, 25.55], [-4.14, 7.35, 25.52], [-2.13, 5.85, 25.58], [-4.04, 5.42, 28.97], [-2.12, 10.25, 27.53], [-4.14, 8.76, 27.59], [-4.13, 11.59, 7.12], [2.06, 4.3, 7.16], [-0.0, 2.81, 6.81], [-6.19, 8.76, 8.97], [-0.0, 1.41, 9.04], [-6.2, 5.84, 9.08], [-4.13, 11.67, 11.11], [2.06, 4.37, 11.13], [-0.0, 2.91, 11.07], [2.06, 2.92, 13.15], [0.0, 1.46, 13.15], [-6.19, 5.84, 13.15], [0.0, 0.0, 15.22], [2.06, 4.38, 15.22], [0.0, 2.92, 15.22], [2.06, 2.92, 17.28], [0.0, 1.46, 17.28], [-6.19, 5.84, 17.28], [0.0, 0.0, 19.34], [2.06, 4.38, 19.34], [0.0, 2.92, 19.34], [2.06, 2.92, 21.41], [0.0, 1.46, 21.41], [-6.19, 5.84, 21.41], [-8.23, 5.83, 23.45], [2.06, 4.38, 23.44], [0.01, 2.91, 23.47], [-6.22, 8.76, 25.56], [-0.0, 1.45, 25.54], [-6.16, 5.86, 25.53], [-4.18, 11.75, 27.57], [2.06, 4.37, 27.43], [0.03, 2.85, 27.73], [-0.0, 5.75, 7.12], [-2.07, 4.3, 7.16], [-0.0, 8.65, 6.81], [-2.06, 2.92, 8.97], [-0.0, 7.25, 9.04], [2.06, 5.84, 9.08], [0.0, 5.83, 11.11], [-2.07, 4.37, 11.13], [-0.0, 8.75, 11.07], [-2.06, 2.92, 13.15], [0.0, 7.3, 13.15], [2.06, 5.84, 13.15], [0.0, 5.84, 15.22], [-2.06, 4.38, 15.22], [-4.13, 2.92, 15.22], [-2.06, 2.92, 17.28], [0.0, 7.3, 17.28], [2.06, 5.84, 17.28], [0.0, 5.84, 19.34], [-2.06, 4.38, 19.34], [-4.13, 2.92, 19.34], [-2.06, 2.92, 21.41], [0.0, 7.3, 21.41], [2.06, 5.84, 21.41], [-0.02, 5.83, 23.48], [-2.05, 4.39, 23.49], [0.01, 8.75, 23.5], [-1.98, 2.95, 25.59], [0.02, 7.26, 25.6], [2.1, 5.85, 25.43], [0.09, 5.71, 27.44], [-2.03, 4.39, 27.66], [-4.17, 3.09, 27.43], [-6.09, 8.8, 49.16], [-4.12, 11.57, 49.15], [-5.38, 6.0, 47.41], [-0.71, 2.68, 47.41], [-5.11, 10.18, 47.56], [1.24, 5.69, 47.53], [-3.2, 8.83, 47.54], [-4.15, 11.52, 45.9], [-6.07, 8.82, 45.91], [-3.98, 3.0, 45.95], [-2.09, 5.7, 45.94], [1.08, 5.8, 44.24], [-3.05, 8.71, 44.25], [-3.04, 4.34, 44.28], [-4.95, 5.68, 44.25], [-1.12, 3.0, 44.25], [-2.08, 5.71, 42.64], [-4.01, 2.96, 42.65], [-6.07, 8.81, 42.56], [-4.14, 11.56, 42.55], [-5.12, 5.81, 40.94], [-0.97, 2.87, 40.94], [-5.11, 10.18, 40.94], [1.24, 5.7, 40.93], [-3.2, 8.82, 40.94], [-4.14, 11.55, 39.31], [-6.07, 8.8, 39.32], [-4.0, 2.97, 39.23], [-2.08, 5.72, 39.22], [1.08, 5.81, 37.6], [-3.04, 8.71, 37.6], [-3.04, 4.34, 37.6], [-4.95, 5.7, 37.6], [-1.14, 2.98, 37.6], [-2.08, 5.71, 35.97], [-4.01, 2.96, 35.99], [-6.07, 8.81, 35.89], [-4.14, 11.56, 35.88], [-5.23, 5.92, 34.33], [-0.96, 2.69, 34.41], [3.08, 4.39, 34.27], [1.15, 5.75, 34.48], [-3.23, 8.89, 34.2], [3.94, 5.84, 32.63], [2.05, 3.07, 32.63], [-0.46, 8.49, 31.68], [-4.03, 6.28, 31.19], [0.44, 5.63, 31.6], [-3.33, 9.2, 31.1], [-3.2, 3.35, 29.76], [-6.5, 5.81, 29.28], [-1.29, 3.18, 31.28], [-1.57, 6.17, 29.12], [2.04, 5.98, 29.08]], "largest_force_eV_per_A": 0.042}, "notes_on_the_results": {"warnings": ["Alone, the slab of TiCoSb has states deep in its gap, as a face that isn't fully reconstructed does. Its bare levels, the dipole and the work may therefore be far from a real surface's, and so may the line-up where the crystals hardly bond.", "The slab of K₂PtCl₆ carries a field, by which its levels are put 0.13 eV lower at the interface than in its middle. The values are less sure for that.", "K₂PtCl₆'s bare levels, and so the dipole, are those of its partly filled plane, and may be far from a real surface's. So may the line-up, where the crystals hardly bond.", "The joined cell has rearranged, moving an atom of Ti in TiCoSb by 1.4 Å and an atom of Cl in K₂PtCl₆ by 3.4 Å, and another search could end elsewhere.", "The crystals have begun to react or mix, and the values include that. These atoms have lost at least half of their shortest bonds to their own crystal, and are bonded to the other: 1 Cl of K₂PtCl₆ (from Pt to Ti), 1 Pt of K₂PtCl₆ (from Cl to Ti) and 3 Cl of K₂PtCl₆ (from Pt to Co)."]}, "run_times": ["structure search with the learned potential PET-MAD and D3 (153 atoms): 333 s on 16 vCPUs (AMD EPYC).", "r²SCAN+rVV10 potentials and edges of a bulk crystal in our DFT code, 2 runs (3 to 9 atoms): 10 to 11 s each on 16 vCPUs (AMD EPYC, Intel Xeon).", "HSE06 band edges of a bulk crystal in our DFT code, 2 runs (3 to 9 atoms): 9 to 14 s each on 16 vCPUs (AMD EPYC).", "r²SCAN+rVV10 relaxation of a slab in our DFT code, 3 runs (54 to 153 atoms): 65 to 1,155 s each on 16 vCPUs (Intel Xeon).", "r²SCAN+rVV10 single point of a slab in our DFT code, 3 runs (54 to 153 atoms): 33 to 273 s each on 16 vCPUs (Intel Xeon)."]}